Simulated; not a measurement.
{"material": "P4₂/mnm GeO₂(110) on Fm-3m HfO₂(110)", "family": "junctions of semiconductors and insulators", "design": {"substrate": "HfO2 Fm-3m", "film": "GeO2", "fit": 1}, "method": "One abrupt interface between two stoichiometric slabs in vacuum, at 0 K, with the film strained to the substrate. Indices are on the axes of each space group's standard setting. Each crystal was relaxed beforehand in r²SCAN+rVV10 in VASP. The learned potential PET-MAD ranked its faces and endings, and with D3 chose the arrangement, and but for magnetic metals and some other magnets set the film's thinning and inner displacements and each slab's far face, which DFT holds as they are. r²SCAN+rVV10 in our DFT code (PAW, 480 eV, dipole correction) relaxed up to 6 Å on each side of the interface, and the same atoms of each slab alone, for up to three pairs of endings. The values are those of the pair with the highest work of separation less the cost of its two cuts, which is the potential's less what the bare slabs gain in DFT. Band edges are those of the unstrained bulk crystals in HSE06, plus any spin–orbit shift from r²SCAN in VASP, lined up by the atoms' potentials in each slab's middle, and followed to the interface along any field there.", "check_against_measurements": {"summary": "The valence offsets were compared with published measurements on 103 pairs, whatever face was measured, and the conduction offsets on 40, many of them derived from measured gaps. They were 0.91 and 0.93 eV off (root mean square). Half of the valence offsets were within 0.38 eV, but 19 missed by over 1 eV, and the worst by 3.9 eV. Sorted afterwards, those with a face that is said to be made neutral by a partly filled plane, or with a warning of a field, did no better than predicting no change, and those with a gap of over 6 eV were about 1.2 eV off. The work and the dipole are unchecked. About a fifth of the library was added after this comparison: most of its magnets, ordered alloys and semimetals, every crystal of over 24 atoms, and those with Pr, Nd or a noble gas.", "properties": {"valence offset": {"bar": "missed, with a mean error in a change of 0.92 eV, against a bar of 0.35 and 1.76 for predicting no change", "least_change_taken_as_resolved": "0.95 eV"}, "conduction offset": {"bar": "missed, with a mean error in a change of 0.70 eV, against a bar of 0.35 and 1.42 for predicting no change", "least_change_taken_as_resolved": "0.95 eV"}}}, "known_limit": "Our DFT code often warns that a k-mesh, which is shifted off Γ, lacks the crystal's symmetry. For 107 bulk crystals with that warning, the HSE06 gaps were within 0.1 eV of VASP's. Its effect on the slabs is untested.", "warnings": ["Nothing tests how far the two crystals would react in time, or whether this interface could be grown. Other faces, endings or oxygen contents can give very different values."], "caution": "Some of these results are doubtful; see the notes after them.", "substrate": {"formula": "HfO2", "space_group": "Fm-3m", "lattice_lengths_A": [5.038, 5.038, 5.038], "face": "(110)", "cells_in_the_ending": 1, "outer_planes_before_relaxing": "HfO₂, HfO₂ at 1.8 Å", "on_the_relaxed_bare_face": "each element's outermost atom lies at a depth of 0.0 Å for O and 0.3 Å for Hf", "hse06_gap_eV": 5.43, "r2scan_rvv10_gap_without_spin_orbit_coupling_eV": 4.29, "spin_orbit_coupling_included": true, "bare_ionisation_energy_eV": 6.62, "bare_electron_affinity_eV": 1.19}, "film": {"formula": "GeO2", "space_group": "P4_2/mnm", "lattice_lengths_A": [4.4, 4.4, 2.875], "face": "(110)", "cells_in_the_ending": 1, "outer_planes_before_relaxing": "O, Ge₂O₂ at 1.2 Å, O at 2.4 Å", "on_the_relaxed_bare_face": "each element's outermost atom lies at a depth of 0.0 Å for O and 1.1 Å for Ge", "note": "The lattice lengths are the unstrained crystal's, and the bare levels the strained film's.", "hse06_gap_eV": 3.75, "r2scan_rvv10_gap_without_spin_orbit_coupling_eV": 2.51, "spin_orbit_coupling_included": true, "bare_ionisation_energy_eV": 9.37, "bare_electron_affinity_eV": 5.62}, "fit": "3 cells of GeO₂(110) on 3 of HfO₂(110), with [1-10] along [1-1-2], in 53.8 Å² and 207 atoms; the film is strained by +1.2% and −0.8% in the plane and −0.2% along its normal", "values": {"valence_offset_eV": 0.17, "conduction_offset_eV": -1.51, "work_of_separation_J_per_m2": 1.68, "shortest_distance_across_A": 1.78, "interface_dipole_eV": 2.92, "alignment": "straddling (type I), with the lower conduction edge in GeO₂ and the higher valence edge in GeO₂"}, "standard_errors": {}, "definitions": {"valence_offset_eV": "The film's valence edge less the substrate's.", "conduction_offset_eV": "The film's conduction edge less the substrate's.", "work_of_separation_J_per_m2": "The energy to part the interface into two relaxed slabs, with the film still strained.", "shortest_distance_across_A": "The shortest distance between an atom of the substrate and one of the film.", "interface_dipole_eV": "How far joining raises the film's levels against the substrate's, from where a common vacuum level puts them."}, "search": ["the learned potential PET-MAD, with D3's dispersion, relaxed 32 placings, and has a work of separation of 1.62 J/m² for this one", "HfO₂ ends, before relaxing and in one cell of its face, in HfO₂, HfO₂ at 1.8 Å", "GeO₂ ends, before relaxing and in one cell of its face, in O, Ge₂O₂ at 1.2 Å, O at 2.4 Å"], "other_endings": [], "bonding": "shortest distance across 1.78 Å (Ge–O, the film's atom first); contacts within 1.17 times their covalent radii and 0.7 Å of both atoms' shortest: Ge–O 3.7 per nm² at 1.78–1.90 Å, O–Hf 3.7 per nm² at 2.09–2.21 Å", "structure": {"cell_A": [[3.562, 5.038, 0.0], [-7.125, 5.038, 0.0], [0.0, 0.0, 51.2]], "symbols": "Hf O O Hf O O Hf O O Hf O O Hf O O Hf O O Hf O O Hf O O Hf O O Hf O O Hf O O Hf O O Hf O O Hf O O Hf O O Hf O O Hf O O Hf O O Hf O O Hf O O Hf O O Hf O O Hf O O Hf O O Hf O O Hf O O Hf O O Hf O O Hf O O Hf O O Hf O O Hf O O Hf O O O Ge Ge O O O O Ge Ge O O O O Ge Ge O O O O Ge Ge O O O O Ge Ge O O O O Ge Ge O O O O Ge Ge O O O O Ge Ge O O O O Ge Ge O O O O Ge Ge O O O O Ge Ge O O O O Ge Ge O O O O Ge Ge O O O O Ge Ge O O O O Ge Ge O O O O Ge Ge O O O O Ge Ge O O O O Ge Ge O O O", "substrate_atoms": 99, "positions_from_the_learned_potential_A": [[0.0, 5.03, 6.96], [-1.78, 6.25, 6.7], [-5.34, 3.82, 6.7], [-1.78, 7.55, 8.36], [-3.56, 3.76, 8.53], [-3.56, 6.3, 8.53], [-3.56, 5.04, 10.38], [-1.78, 6.3, 10.31], [-5.34, 3.78, 10.31], [-1.78, 7.56, 12.09], [-3.56, 8.82, 12.09], [-0.0, 6.3, 12.09], [-3.56, 5.04, 13.87], [-1.78, 6.3, 13.87], [-1.78, 8.82, 13.87], [-1.78, 7.56, 15.66], [-3.56, 8.82, 15.66], [-3.56, 6.3, 15.66], [-3.56, 5.04, 17.44], [-1.78, 6.3, 17.44], [-1.78, 8.82, 17.44], [-1.78, 7.56, 19.22], [-3.56, 8.82, 19.22], [-3.56, 6.3, 19.22], [-3.54, 5.12, 21.01], [-1.85, 6.4, 21.07], [-5.24, 3.87, 21.06], [-1.62, 7.74, 22.9], [-3.58, 8.67, 22.69], [-3.89, 6.15, 22.9], [-3.37, 5.05, 24.59], [-1.74, 6.32, 24.33], [-5.34, 4.21, 24.27], [-3.56, 5.03, 6.96], [-5.34, 6.25, 6.7], [1.78, 3.82, 6.7], [-5.34, 7.55, 8.36], [-3.56, 8.8, 8.53], [0.0, 1.26, 8.53], [3.56, 5.04, 10.38], [-5.34, 6.3, 10.31], [1.78, 3.78, 10.31], [1.78, 2.52, 12.09], [0.0, 3.78, 12.09], [-3.56, 6.3, 12.09], [-0.0, 0.0, 13.87], [-5.34, 6.3, 13.87], [1.78, 3.78, 13.87], [1.78, 2.52, 15.66], [-0.0, 3.78, 15.66], [-0.0, 1.26, 15.66], [0.0, 0.0, 17.44], [-5.34, 6.3, 17.44], [1.78, 3.78, 17.44], [1.78, 2.52, 19.22], [0.0, 3.78, 19.22], [-0.0, 1.26, 19.22], [-7.04, 5.03, 21.01], [-5.37, 6.36, 20.92], [1.67, 3.84, 21.07], [1.74, 2.57, 22.72], [-0.25, 3.77, 22.95], [0.21, 1.13, 22.94], [3.36, 4.76, 24.57], [-4.24, 6.04, 25.95], [1.71, 3.6, 24.49], [-3.56, 10.07, 6.96], [1.78, 6.25, 6.7], [-1.78, 3.82, 6.7], [-1.78, 2.52, 8.36], [0.0, 3.76, 8.53], [0.0, 6.3, 8.53], [-0.0, 5.04, 10.38], [-1.78, 1.26, 10.31], [-1.78, 3.78, 10.31], [-1.78, 2.52, 12.09], [-3.56, 3.78, 12.09], [-0.0, 1.26, 12.09], [0.0, 5.04, 13.87], [-1.78, 1.26, 13.87], [-1.78, 3.78, 13.87], [-1.78, 2.52, 15.66], [-3.56, 3.78, 15.66], [0.0, 6.3, 15.66], [-0.0, 5.04, 17.44], [-1.78, 1.26, 17.44], [-1.78, 3.78, 17.44], [-1.78, 2.52, 19.22], [-3.56, 3.78, 19.22], [0.0, 6.3, 19.22], [-0.11, 5.02, 21.01], [-1.64, 1.29, 21.02], [-1.8, 3.85, 20.93], [-1.69, 2.32, 22.76], [-3.27, 3.64, 22.98], [0.05, 6.23, 22.7], [-0.0, 5.22, 24.59], [1.83, 6.22, 24.44], [-1.63, 4.18, 25.62], [0.7, 2.45, 44.5], [2.48, 4.97, 43.12], [-0.49, 3.29, 43.44], [0.63, 4.87, 43.4], [-1.61, 1.7, 43.42], [0.7, 2.45, 42.06], [2.49, 4.97, 41.33], [0.7, 2.45, 40.2], [1.3, 5.81, 40.09], [-1.19, 2.3, 40.14], [0.22, 4.28, 40.14], [2.48, 4.97, 38.94], [0.7, 2.45, 38.25], [2.49, 4.97, 37.04], [-0.48, 3.29, 37.04], [0.61, 4.83, 37.04], [-1.57, 1.76, 37.04], [0.7, 2.45, 35.83], [2.49, 4.97, 35.15], [0.7, 2.45, 33.94], [1.3, 5.81, 33.94], [-1.17, 2.31, 33.94], [0.21, 4.27, 33.94], [2.48, 4.97, 32.73], [0.7, 2.45, 32.04], [2.48, 4.97, 30.84], [-0.52, 3.31, 30.87], [0.6, 4.83, 30.84], [-1.58, 1.76, 30.84], [0.67, 2.47, 29.72], [2.46, 5.0, 28.96], [0.71, 2.45, 27.96], [1.34, 5.82, 27.67], [-1.12, 2.31, 27.6], [0.28, 4.2, 27.53], [2.66, 4.99, 26.54], [-1.67, 4.13, 44.5], [0.11, 6.65, 43.12], [-2.86, 4.97, 43.44], [-1.74, 6.55, 43.4], [-3.98, 3.38, 43.42], [-1.67, 4.13, 42.06], [0.11, 6.65, 41.33], [-1.67, 4.13, 40.2], [-1.08, 7.49, 40.09], [-3.56, 3.98, 40.14], [-2.16, 5.96, 40.14], [0.11, 6.65, 38.94], [-1.67, 4.13, 38.25], [0.11, 6.65, 37.04], [-2.86, 4.97, 37.04], [-1.77, 6.51, 37.04], [-3.95, 3.43, 37.04], [-1.67, 4.13, 35.83], [0.11, 6.65, 35.15], [-1.67, 4.13, 33.94], [-1.08, 7.49, 33.94], [-3.55, 3.99, 33.94], [-2.17, 5.95, 33.94], [0.11, 6.65, 32.73], [-1.67, 4.13, 32.04], [0.11, 6.65, 30.8], [-2.84, 4.96, 30.78], [-1.76, 6.5, 30.83], [-3.93, 3.43, 30.84], [-1.65, 4.11, 29.57], [0.13, 6.64, 28.87], [-1.67, 4.12, 27.51], [-1.1, 7.46, 27.6], [-3.54, 3.96, 27.56], [-2.17, 5.92, 27.71], [0.11, 6.49, 26.42], [-4.05, 5.81, 44.5], [-2.27, 8.32, 43.12], [-5.24, 6.65, 43.44], [-4.12, 8.23, 43.4], [-6.36, 5.06, 43.42], [-4.05, 5.81, 42.06], [-2.26, 8.33, 41.33], [-4.05, 5.81, 40.2], [-3.45, 9.17, 40.09], [-5.94, 5.66, 40.14], [-4.53, 7.64, 40.14], [-2.27, 8.33, 38.94], [-4.05, 5.81, 38.25], [-2.26, 8.33, 37.04], [-5.23, 6.65, 37.04], [-4.14, 8.19, 37.04], [-6.32, 5.11, 37.04], [-4.05, 5.81, 35.83], [-2.26, 8.33, 35.15], [-4.04, 5.81, 33.94], [-3.45, 9.17, 33.94], [-5.92, 5.67, 33.94], [-4.54, 7.63, 33.94], [-2.27, 8.33, 32.73], [-4.05, 5.81, 32.04], [-2.26, 8.32, 30.84], [-5.22, 6.64, 30.89], [-4.15, 8.19, 30.84], [-6.33, 5.11, 30.84], [-4.05, 5.8, 29.61], [-2.22, 8.32, 28.99], [-4.07, 5.85, 27.71], [-3.42, 9.14, 27.81], [-5.96, 5.72, 27.81], [-4.6, 7.68, 27.84], [-2.36, 8.33, 26.58]], "relaxed_positions_A": [[0.0, 5.03, 6.96], [-1.78, 6.25, 6.7], [-5.34, 3.82, 6.7], [-1.78, 7.55, 8.36], [-3.56, 3.76, 8.53], [-3.56, 6.3, 8.53], [-3.56, 5.04, 10.38], [-1.78, 6.3, 10.31], [-5.34, 3.78, 10.31], [-1.78, 7.56, 12.09], [-3.56, 8.82, 12.09], [0.0, 6.3, 12.09], [-3.56, 5.04, 13.87], [-1.78, 6.3, 13.87], [-1.78, 8.82, 13.87], [-1.78, 7.56, 15.66], [-3.56, 8.82, 15.66], [-3.56, 6.3, 15.66], [-3.56, 5.04, 17.44], [-1.78, 6.3, 17.44], [-1.78, 8.82, 17.44], [-1.78, 7.56, 19.22], [-3.56, 8.82, 19.22], [-3.56, 6.3, 19.22], [-3.54, 5.12, 21.03], [-1.85, 6.41, 21.08], [-5.24, 3.87, 21.06], [-1.62, 7.74, 22.89], [-3.58, 8.65, 22.69], [-3.9, 6.14, 22.9], [-3.38, 5.04, 24.59], [-1.75, 6.3, 24.31], [-5.33, 4.21, 24.25], [-3.56, 5.03, 6.96], [-5.34, 6.25, 6.7], [1.78, 3.82, 6.7], [-5.34, 7.55, 8.36], [-3.56, 8.8, 8.53], [0.0, 1.26, 8.53], [3.56, 5.04, 10.38], [-5.34, 6.3, 10.31], [1.78, 3.78, 10.31], [1.78, 2.52, 12.09], [0.0, 3.78, 12.09], [-3.56, 6.3, 12.09], [0.0, 0.0, 13.87], [-5.34, 6.3, 13.87], [1.78, 3.78, 13.87], [1.78, 2.52, 15.66], [0.0, 3.78, 15.66], [0.0, 1.26, 15.66], [0.0, 0.0, 17.44], [-5.34, 6.3, 17.44], [1.78, 3.78, 17.44], [1.78, 2.52, 19.22], [0.0, 3.78, 19.22], [0.0, 1.26, 19.22], [-7.05, 5.03, 21.02], [-5.37, 6.36, 20.92], [1.67, 3.85, 21.07], [1.73, 2.57, 22.72], [-0.24, 3.77, 22.93], [0.21, 1.11, 22.94], [3.36, 4.74, 24.59], [-4.26, 6.06, 25.92], [1.7, 3.59, 24.5], [-3.56, 10.07, 6.96], [1.78, 6.25, 6.7], [-1.78, 3.82, 6.7], [-1.78, 2.52, 8.36], [0.0, 3.76, 8.53], [0.0, 6.3, 8.53], [-0.0, 5.04, 10.38], [-1.78, 1.26, 10.31], [-1.78, 3.78, 10.31], [-1.78, 2.52, 12.09], [-3.56, 3.78, 12.09], [0.0, 1.26, 12.09], [0.0, 5.04, 13.87], [-1.78, 1.26, 13.87], [-1.78, 3.78, 13.87], [-1.78, 2.52, 15.66], [-3.56, 3.78, 15.66], [0.0, 6.3, 15.66], [0.0, 5.04, 17.44], [-1.78, 1.26, 17.44], [-1.78, 3.78, 17.44], [-1.78, 2.52, 19.22], [-3.56, 3.78, 19.22], [0.0, 6.3, 19.22], [-0.12, 5.02, 21.01], [-1.63, 1.3, 21.02], [-1.81, 3.85, 20.92], [-1.69, 2.31, 22.77], [-3.26, 3.64, 22.97], [0.06, 6.24, 22.7], [-0.01, 5.22, 24.6], [1.84, 6.21, 24.44], [-1.63, 4.19, 25.62], [0.69, 2.45, 44.48], [2.47, 4.97, 43.1], [-0.5, 3.29, 43.42], [0.62, 4.87, 43.38], [-1.62, 1.71, 43.4], [0.69, 2.45, 42.04], [2.47, 4.98, 41.31], [0.69, 2.45, 40.18], [1.28, 5.81, 40.07], [-1.2, 2.3, 40.12], [0.2, 4.29, 40.12], [2.47, 4.97, 38.92], [0.69, 2.46, 38.23], [2.47, 4.97, 37.02], [-0.5, 3.3, 37.02], [0.59, 4.83, 37.02], [-1.59, 1.76, 37.02], [0.69, 2.46, 35.81], [2.47, 4.98, 35.13], [0.69, 2.46, 33.92], [1.28, 5.81, 33.92], [-1.19, 2.31, 33.92], [0.19, 4.28, 33.92], [2.47, 4.97, 32.71], [0.69, 2.46, 32.02], [2.46, 4.98, 30.83], [-0.53, 3.31, 30.85], [0.58, 4.84, 30.81], [-1.6, 1.76, 30.83], [0.66, 2.47, 29.7], [2.45, 5.01, 28.95], [0.7, 2.46, 27.94], [1.33, 5.83, 27.67], [-1.13, 2.32, 27.58], [0.26, 4.22, 27.52], [2.64, 5.0, 26.53], [-1.69, 4.13, 44.48], [0.09, 6.65, 43.1], [-2.88, 4.97, 43.42], [-1.75, 6.55, 43.38], [-4.0, 3.38, 43.4], [-1.69, 4.13, 42.04], [0.1, 6.65, 41.31], [-1.69, 4.13, 40.18], [-1.09, 7.49, 40.07], [-3.58, 3.98, 40.12], [-2.17, 5.97, 40.12], [0.1, 6.65, 38.92], [-1.68, 4.14, 38.23], [0.1, 6.65, 37.02], [-2.87, 4.97, 37.02], [-1.78, 6.51, 37.02], [-3.96, 3.44, 37.02], [-1.69, 4.14, 35.81], [0.1, 6.65, 35.13], [-1.68, 4.13, 33.92], [-1.09, 7.49, 33.92], [-3.56, 3.99, 33.92], [-2.18, 5.96, 33.92], [0.1, 6.65, 32.71], [-1.68, 4.14, 32.02], [0.1, 6.66, 30.78], [-2.86, 4.97, 30.76], [-1.78, 6.5, 30.81], [-3.94, 3.43, 30.83], [-1.67, 4.11, 29.55], [0.12, 6.65, 28.85], [-1.68, 4.13, 27.52], [-1.12, 7.47, 27.58], [-3.56, 3.97, 27.53], [-2.18, 5.93, 27.69], [0.09, 6.5, 26.4], [-4.06, 5.81, 44.48], [-2.28, 8.33, 43.1], [-5.25, 6.65, 43.42], [-4.13, 8.23, 43.38], [-6.37, 5.06, 43.4], [-4.06, 5.81, 42.04], [-2.28, 8.33, 41.31], [-4.06, 5.81, 40.18], [-3.47, 9.17, 40.07], [-5.95, 5.66, 40.12], [-4.55, 7.65, 40.12], [-2.28, 8.33, 38.92], [-4.06, 5.82, 38.23], [-2.28, 8.33, 37.02], [-5.25, 6.65, 37.02], [-4.16, 8.19, 37.02], [-6.34, 5.12, 37.02], [-4.06, 5.81, 35.81], [-2.28, 8.33, 35.13], [-4.06, 5.81, 33.92], [-3.47, 9.17, 33.92], [-5.94, 5.67, 33.92], [-4.56, 7.64, 33.92], [-2.28, 8.33, 32.71], [-4.06, 5.82, 32.02], [-2.27, 8.33, 30.82], [-5.23, 6.64, 30.86], [-4.16, 8.19, 30.81], [-6.34, 5.12, 30.83], [-4.06, 5.8, 29.59], [-2.24, 8.33, 28.97], [-4.08, 5.86, 27.69], [-3.44, 9.16, 27.8], [-5.97, 5.73, 27.79], [-4.61, 7.68, 27.83], [-2.39, 8.35, 26.56]], "largest_force_eV_per_A": 0.157}, "notes_on_the_results": {"warnings": ["The joined cell has rearranged, moving an atom of O in HfO₂ by 1.8 Å, and another search could end elsewhere.", "The crystals have begun to react or mix, and the values include that. These atoms have lost at least half of their shortest bonds to their own crystal, and are bonded to the other: 1 O of HfO₂ (from Hf to Ge)."]}, "run_times": ["structure search with the learned potential PET-MAD and D3 (207 atoms): 840 s on 16 vCPUs (AMD EPYC).", "r²SCAN+rVV10 potentials and edges of a bulk crystal in our DFT code, 2 runs (3 to 6 atoms): 4 to 7 s each on 16 vCPUs (AMD EPYC, Intel Xeon).", "HSE06 band edges of a bulk crystal in our DFT code, 2 runs (3 to 6 atoms): 5 to 8 s each on 16 vCPUs (AMD EPYC, Intel Xeon).", "r²SCAN+rVV10 relaxation of a slab in our DFT code, 3 runs (99 to 207 atoms): 118 to 1,578 s each on 16 vCPUs (AMD EPYC, Intel Xeon).", "r²SCAN+rVV10 single point of a slab in our DFT code, 3 runs (99 to 207 atoms): 74 to 425 s each on 16 vCPUs (AMD EPYC)."]}